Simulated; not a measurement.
{"property": "local vibrational modes of a defect", "host": "wurtzite AlN", "formula": "AlN", "defect": "C on a site of N paired with Ge on a site of Al", "symbol": "C_N–Ge_Al", "charge": "+1", "space_group_of_the_host": "P6_3mc", "series": ["Local modes of C on a site of N paired with another defect, in wurtzite AlN", "Local modes of C_N–Ge_Al in wurtzite AlN, by charge", "Local modes of C_N–Ge_Al(+1) across hosts"], "method": "Every value is calculated by DFT, and not measured, in the plane-wave PAW program VASP 6.6.1, and is in the meta-GGA r²SCAN unless it's under another method's name. The cell has 72 sites, on the lattice of r²SCAN in our DFT code, with one mean-value k-point, a cutoff of 500 eV and the PAW files Al, C_GW_new, Ge_d and N_GW_new. Its charge has a uniform background, and its forces no correction for that. Each run began with a rough one in PBEsol, from neutral atoms, whose mismatch in charge can set off a BRMIX warning there. The form and spin that it starts from were the lowest at this charge in HSE06, in a search of many sites, shapes and spins in our DFT code, on an earlier build, in which this charge is stable for some Fermi levels. That leaves out states whose carrier spreads into the host's bands. Such a search misses a lower form in about 4% of cases. r²SCAN relaxed that start, and moved the light atom (C#1) by ±0.02 Å along three axes. The other force constants began as the perfect supercell's in r²SCAN, with guessed springs for new bonds. Those that a local mode needs were then calculated, by further moves along it, until at least 95% of it lay along calculated moves. That analysis is by our own code. To compare methods, the screened hybrid HSE06 and the GGAs PBEsol and RPBE were each set to relax the defect in that cell, and to move one light atom there along its stiffest axis. All keep that one lattice. Each method's own would change its values. There is no dispersion term, spin–orbit coupling, temperature or zero-point expansion of the lattice.", "lab_check": "For modes of heavier atoms, r²SCAN passed a check against 45 measured lines in semiconductors, with none in an oxide. It found no mode for one. Its harmonic values of the rest were 2.0% off on average and 9% at worst, and its changes between defects in one host were 8% off, with the right sign in 269 of the 270 that were over 3%. HSE06 was about 2% off, and PBEsol and RPBE 3 to 4% too low. Over both H and heavier atoms, 45 isotope shifts were 4.6% off. Most of the measured lines were read in abstracts, reviews and tables, and no mode in a gap of the host's bands was among them.", "known_error": "In 95 defects in oxides, nitrides and other crystals with wide gaps, a cell of about twice this size changed local modes by 0.5% on average and 2.6% at most, but for one that relaxed otherwise. A 2×2×2 k-mesh changed those of about 120 defects by 0.2% on average and 3% at most. Harder PAW files at 950 eV changed 115 defects' modes by 0.5% on average and 7% at most. Moving every atom changed three defects' by at most 0.2%. A mode near a band's edge can count as local in one cell and not in another, and one can be missed if it's weakly localised, above all in a gap, or if it lies mostly on a displaced neighbour. Under 1,000 cm⁻¹ HSE06's values, which come from its forces, are now and then rough. ", "definitions": "A local mode here lies outside the perfect crystal's phonon bands (over 1% above their top, or in a gap and 2.5% clear of them), and has at least 30% of its kinetic energy on the light atoms and their neighbours. The defect's other atoms may have modes of their own, which are given apart, and only where they were calculated and lie over 2% above the bands. The point group is that of the atoms within about 3 Å of the defect, to 0.05 Å. Modes that it makes degenerate are given as one, at their mean, since the cell's shape and its k-points can split them, and can lower the point group too. Wavenumbers are harmonic unless they're called anharmonic, and are for each element's commonest isotope. Whether a mode shows in infrared absorption or Raman scattering isn't calculated. A light atom's force constants and own wavenumbers are with every other atom held, along its three principal axes, and aren't lines of a spectrum. Its quartiles are those of the wavenumbers among which its kinetic energy along that axis is shared once all atoms move. Inside the host's bands these are rough, since they rest mostly on the perfect crystal's force constants, and are no sharp lines. A small v is a vacancy.", "structure_in_r²SCAN": {"shape": "One C lies on a 4-fold site of N, with 1 Ge at 1.89 Å and 3 Al at 1.97 to 2.07 Å. One Ge lies on a 4-fold site of Al, with 3 N at 1.88 to 1.89 Å and 1 C at 1.89 Å. Those two atoms are 1.89 Å apart.", "point_group": "Cs", "atoms_Å": {"C#1": "0.000 0.000 0.000", "Ge#2": "-1.566 0.894 0.553", "Al#3": "1.649 0.938 0.520", "Al#4": "0.005 -1.910 0.504", "Al#5": "0.053 -0.047 -2.072"}, "largest_force_left_eV/Å": 0.008}, "electrons_in_r²SCAN": {"net_spin_μB": 1, "moments_in_the_atoms'_spheres_μB": {"C#1": 0.36}, "least_gap_within_one_spin_at_the_k_point_eV": 0.94, "energies_of_other_net_spins_above_it_unrelaxed_eV": {"3 μB": 5.45}}, "top_of_the_host's_phonon_bands_in_r²SCAN": "898 cm⁻¹, from the force constants of a perfect cell of 160 sites. Those lack the long-range field of the longest longitudinal optical waves, which may lie higher, or in a gap. Without that field a gap among the optical bands can also close, and a mode in it then isn't listed.", "local_modes": "In r²SCAN none was found about C#1, whose motion is shared among the host's own modes, or only weakly localised.", "light_atoms_in_r²SCAN": [{"atom": "C#1", "neighbours_Å": {"Ge#2": 1.886, "Al#3": 1.968, "Al#4": 1.976, "Al#5": 2.073}, "principal_axes": [{"axis": "-0.85 0.47 0.24", "force_constant_eV/Å²": 25.5, "own_wavenumber_cm⁻¹": 760, "quartiles_cm⁻¹": [780, 780, 820]}, {"axis": "0.52 0.81 0.28", "force_constant_eV/Å²": 16.4, "own_wavenumber_cm⁻¹": 610, "quartiles_cm⁻¹": [530, 650, 700]}, {"axis": "0.06 -0.36 0.93", "force_constant_eV/Å²": 12.7, "own_wavenumber_cm⁻¹": 537, "quartiles_cm⁻¹": [490, 550, 570]}]}], "own_wavenumber_of_C#1_along_its_stiffest_axis": {"by_method_cm⁻¹": {"r²SCAN": 760, "HSE06": 765, "PBEsol": 750, "RPBE": 751, "r²SCAN with harder PAW files at 950 eV": 759}, "methods'_range_as_%_of_their_mean": 1.9}, "bonds_by_method_Å": {"C#1–Ge#2": {"r²SCAN": 1.886, "HSE06": 1.886, "PBEsol": 1.881, "RPBE": 1.887, "r²SCAN with harder PAW files at 950 eV": 1.886}}, "host_crystal": {"primitive_cell_Å": ["3.1071 0.0000 0.0000", "-1.5536 2.6908 0.0000", "0.0000 0.0000 4.9789"], "supercell_matrices": {"72 sites": [[-3, -1, -1], [3, 1, -1], [0, -3, 1]]}}, "run_times": ["r²SCAN relaxation, force constants and local modes, in VASP, in the small cell (72 atoms): 1,779 s on 16 vCPUs (AMD EPYC).", "HSE06 relaxation and displacements, in VASP, in the small cell (72 atoms): 610 s on 32 vCPUs (Intel Xeon).", "PBEsol relaxation and displacements, in VASP, in the small cell (72 atoms): 270 s on 16 vCPUs (AMD EPYC).", "RPBE relaxation and displacements, in VASP, in the small cell (72 atoms): 169 s on 16 vCPUs (Intel Xeon).", "r²SCAN relaxation and displacements, in VASP, in the small cell, with harder PAW files at 950 eV (72 atoms): 903 s on 16 vCPUs (AMD EPYC).", "r²SCAN single point at another spin, in VASP, in the small cell (72 atoms): 93 s on 16 vCPUs (AMD EPYC)."]}